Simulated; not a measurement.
{"formula": "Y2TiMoO8", "space_group": "I-4", "property": "elastic stiffness", "method": {"name": "r²SCAN, from the stresses under strains of about 1% with the atoms relaxed, at 0 K", "program": "dft", "known_error": "In our tests of r²SCAN on semiconductors and insulators without moments, the bulk modulus was typically 6% from the measured one (167 crystals), and the shear modulus 4%, mostly too high (57)."}, "notes": ["The constants are the independent ones, in Voigt's notation, with x along a and y in the plane of a and b.", "The remaining notes are on the crystal's structure and ground state.", "The gap in r²SCAN is typically 20 to 30% too narrow, by our tests."], "values": {"bulk_modulus_GPa": null, "shear_modulus_GPa": null, "young_modulus_GPa": null, "poisson_ratio": null, "elastically_stable": false, "elastic_constants_GPa": {"C11": 253, "C12": 128, "C13": 85.6, "C33": 222, "C44": 36.3, "C66": 13.1, "C16": -43.7}, "density_g_per_cm3": 5.13}, "structure": {"cell": {"a": 5.138, "c": 11.02}, "sites": [["Y", "2a", 0, 0, 0], ["Y", "2c", 0, 0.5, 0.25], ["Ti", "2b", 0, 0, 0.5], ["Mo", "2d", 0, 0.5, 0.75], ["O", "8g", 0.1613, 0.2517, 0.834], ["O", "8g", 0.1695, 0.7467, 0.4114]], "relaxed_in": "r²SCAN", "starting_structure": "a guess, made by putting other elements into another crystal's structure, and relaxing or resizing it with learned potentials"}, "ground_state": {"method": "r²SCAN", "program": "dft", "energy_above_hull_meV_per_atom": 0, "magnetic_order": "none"}, "notes_on_the_results": {"notes": ["The crystal is mechanically unstable, and has no moduli: a strain in the proportions ε₁ = 0.3, ε₂ = −0.3, ε₆ = 1 lowers its energy."]}, "run_times": {"this_property": ["r²SCAN relaxation in a fixed cell for the elastic constants, 4 runs (12 atoms, 128 k-points): from 12 s (5 steps) to 24 s (6 steps) on 16 vCPUs (AMD EPYC), summing to 73 s.", "r²SCAN relaxation in a fixed cell for the elastic constants (12 atoms, 128 k-points, 2 steps): 18 s on 4 vCPUs (AMD EPYC).", "Together these used 21 vCPU-minutes."]}}